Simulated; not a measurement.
{"material": "P6₃/m Si₃N₄(10-10) on P-3m1 SrMg₂Sb₂(10-11)", "family": "junctions of semiconductors and insulators", "design": {"substrate": "SrMg2Sb2", "film": "Si3N4", "fit": 1}, "method": "One abrupt interface between two stoichiometric slabs in vacuum, at 0 K, with the film strained to the substrate. Indices are on the axes of each space group's standard setting. Each crystal was relaxed beforehand in r²SCAN+rVV10 in VASP. The learned potential PET-MAD ranked its faces and endings, and with D3 chose the arrangement, and but for magnetic metals and some other magnets set the film's thinning and inner displacements and each slab's far face, which DFT holds as they are. r²SCAN+rVV10 in our DFT code (PAW, 480 eV, dipole correction) relaxed up to 6 Å on each side of the interface, and the same atoms of each slab alone, for up to three pairs of endings. The values are those of the pair with the highest work of separation less the cost of its two cuts, which is the potential's less what the bare slabs gain in DFT. Band edges are those of the unstrained bulk crystals in HSE06, plus any spin–orbit shift from r²SCAN in VASP, lined up by the atoms' potentials in each slab's middle, and followed to the interface along any field there.", "check_against_measurements": {"summary": "The valence offsets were compared with published measurements on 103 pairs, whatever face was measured, and the conduction offsets on 40, many of them derived from measured gaps. They were 0.91 and 0.93 eV off (root mean square). Half of the valence offsets were within 0.38 eV, but 19 missed by over 1 eV, and the worst by 3.9 eV. Sorted afterwards, those with a face that is said to be made neutral by a partly filled plane, or with a warning of a field, did no better than predicting no change, and those with a gap of over 6 eV were about 1.2 eV off. The work and the dipole are unchecked. About a fifth of the library was added after this comparison: most of its magnets, ordered alloys and semimetals, every crystal of over 24 atoms, and those with Pr, Nd or a noble gas.", "properties": {"valence offset": {"bar": "missed, with a mean error in a change of 0.92 eV, against a bar of 0.35 and 1.76 for predicting no change", "least_change_taken_as_resolved": "0.95 eV"}, "conduction offset": {"bar": "missed, with a mean error in a change of 0.70 eV, against a bar of 0.35 and 1.42 for predicting no change", "least_change_taken_as_resolved": "0.95 eV"}}}, "warnings": ["Nothing tests how far the two crystals would react in time, or whether this interface could be grown. Other faces, endings or oxygen contents can give very different values."], "caution": "Some of these results are doubtful; see the notes after them.", "substrate": {"formula": "SrMg2Sb2", "space_group": "P-3m1", "lattice_lengths_A": [4.714, 4.714, 7.824], "face": "(10-11)", "cells_in_the_ending": 1, "outer_planes_before_relaxing": "Mg, SrSb at 0.9 Å, Sb at 1.3 Å, Mg at 2.1 Å", "on_the_relaxed_bare_face": "each element's outermost atom lies at a depth of 0.0 Å for Mg, 0.4 Å for Sb and 0.7 Å for Sr", "hse06_gap_eV": 1.29, "r2scan_rvv10_gap_without_spin_orbit_coupling_eV": 1.3, "spin_orbit_coupling_included": true, "bare_ionisation_energy_eV": 3.9, "bare_electron_affinity_eV": 2.6}, "film": {"formula": "Si3N4", "space_group": "P6_3/m", "lattice_lengths_A": [7.597, 7.597, 2.903], "face": "(10-10)", "cells_in_the_ending": 1, "outer_planes_before_relaxing": "Si, N₃ at 0.6 Å, Si at 1.1 Å, Si at 1.5 Å", "on_the_relaxed_bare_face": "each element's outermost atom lies at a depth of 0.0 Å for N and 0.1 Å for Si", "note": "The lattice lengths are the unstrained crystal's, and the bare levels the strained film's.", "hse06_gap_eV": 5.79, "r2scan_rvv10_gap_without_spin_orbit_coupling_eV": 4.97, "spin_orbit_coupling_included": false, "bare_ionisation_energy_eV": 7.47, "bare_electron_affinity_eV": 1.68}, "fit": "4 cells of Si₃N₄(10-10) on 2 of SrMg₂Sb₂(10-11), with [1-21-6] along [2-1-1-3], in 83.2 Å² and 238 atoms; the film is strained by −1.3% and −4.5% in the plane and +2.1% along its normal", "values": {"valence_offset_eV": -2.28, "conduction_offset_eV": 2.21, "work_of_separation_J_per_m2": 1.81, "shortest_distance_across_A": 2.02, "interface_dipole_eV": 1.29, "alignment": "straddling (type I), with the lower conduction edge in SrMg₂Sb₂ and the higher valence edge in SrMg₂Sb₂"}, "standard_errors": {}, "definitions": {"valence_offset_eV": "The film's valence edge less the substrate's.", "conduction_offset_eV": "The film's conduction edge less the substrate's.", "work_of_separation_J_per_m2": "The energy to part the interface into two relaxed slabs, with the film still strained.", "shortest_distance_across_A": "The shortest distance between an atom of the substrate and one of the film.", "interface_dipole_eV": "How far joining raises the film's levels against the substrate's, from where a common vacuum level puts them."}, "search": ["the learned potential PET-MAD, with D3's dispersion, relaxed 32 placings, and has a work of separation of 1.86 J/m² for this one", "SrMg₂Sb₂ ends, before relaxing and in one cell of its face, in Mg, SrSb at 0.9 Å, Sb at 1.3 Å, Mg at 2.1 Å", "Si₃N₄ ends, before relaxing and in one cell of its face, in Si, N₃ at 0.6 Å, Si at 1.1 Å, Si at 1.5 Å"], "other_endings": [], "bonding": "shortest distance across 2.02 Å (N–Mg, the film's atom first); contacts within 1.17 times their covalent radii and 0.7 Å of both atoms' shortest: N–Mg 6.0 per nm² at 2.02–2.45 Å, N–Sr 3.6 per nm² at 2.51–3.02 Å, Si–Sb 3.6 per nm² at 2.56–2.67 Å", "structure": {"cell_A": [[2.357, 8.825, 0.0], [-9.427, 0.0, 0.0], [0.0, 0.0, 57.6]], "symbols": "Mg Sb Sr Sb Mg Mg Sb Sr Sb Mg Mg Sb Sr Sb Mg Mg Sb Sr Sb Mg Mg Sb Sr Sb Mg Mg Sb Sr Sb Mg Mg Sb Sr Sb Mg Mg Sb Sr Sb Mg Mg Sb Sr Sb Mg Mg Sb Sr Sb Mg Mg Sb Sr Sb Mg Mg Sb Sr Sb Mg Mg Sb Sr Sb Mg Mg Sb Sr Sb Mg Si N N N Si Si N N Si Si N N N Si Si N N N Si Si N N Si Si N N N Si Si N N N Si Si N N Si Si N N N Si Si N N N Si Si N N Si Si N N N Si Si N N N Si Si N N Si Si N N N Si Si N N N Si Si N N Si Si N N N Si Si N N N Si Si N N Si Si N N N Si Si N N N Si Si N N Si Si N N N Si Si N N N Si Si N N Si Si N N N Si Si N N N Si Si N N Si Si N N N Si Si N N N Si Si N N Si Si N N N Si Si N N N Si Si N N Si Si N N N Si", "substrate_atoms": 70, "positions_from_the_learned_potential_A": [[-4.71, 2.51, 7.04], [-2.36, 3.94, 7.39], [-4.71, 6.35, 7.75], [-2.36, 8.71, 7.91], [-2.36, 1.26, 8.8], [-2.35, 4.35, 10.25], [-4.71, 5.8, 11.04], [-2.36, 8.23, 11.3], [-2.36, 1.8, 11.59], [-4.71, 3.22, 12.39], [-4.71, 6.26, 13.87], [-2.36, 7.68, 14.66], [-2.36, 1.27, 14.94], [-4.71, 3.69, 15.21], [-2.36, 5.11, 16.0], [-2.36, 8.15, 17.49], [-2.36, 0.75, 18.28], [-4.71, 3.16, 18.56], [-2.36, 5.58, 18.83], [-4.71, 7.0, 19.62], [-2.36, 1.21, 21.11], [-4.71, 2.63, 21.9], [-2.36, 5.05, 22.18], [-4.71, 7.46, 22.45], [-4.71, 0.06, 23.24], [-4.71, 3.1, 24.73], [-2.36, 4.52, 25.52], [-4.69, 6.92, 25.86], [-4.76, 0.51, 26.07], [-2.34, 1.88, 26.68], [-2.36, 4.77, 28.32], [-4.61, 6.27, 29.1], [-2.48, 8.56, 29.56], [-2.72, 2.14, 29.33], [-3.63, 4.18, 31.07], [-0.0, 2.51, 7.04], [-7.07, 3.94, 7.39], [-0.0, 6.35, 7.75], [-7.07, 8.71, 7.91], [-7.07, 1.26, 8.8], [-7.07, 4.35, 10.25], [-0.0, 5.8, 11.04], [-7.07, 8.23, 11.3], [-7.07, 1.8, 11.59], [0.0, 3.22, 12.39], [-0.0, 6.26, 13.87], [-7.07, 7.68, 14.66], [-7.07, 1.27, 14.94], [-0.0, 3.69, 15.21], [-7.07, 5.11, 16.0], [-7.07, 8.15, 17.49], [-7.07, 0.75, 18.28], [-0.0, 3.16, 18.56], [-7.07, 5.58, 18.83], [0.0, 7.0, 19.62], [-7.07, 1.21, 21.11], [0.0, 2.63, 21.9], [-7.07, 5.05, 22.18], [-0.0, 7.46, 22.45], [0.0, 0.06, 23.24], [-0.0, 3.1, 24.73], [-7.07, 4.52, 25.52], [-0.02, 6.95, 25.86], [0.03, 0.48, 26.08], [-7.1, 1.95, 26.78], [-6.93, 5.08, 28.34], [-0.02, 6.32, 29.29], [-6.9, 8.36, 30.38], [-7.46, 2.63, 29.81], [-0.96, 2.58, 31.22], [-4.91, 1.19, 50.45], [-2.99, 4.29, 50.48], [-5.16, 2.8, 50.56], [-0.25, 4.63, 50.15], [-1.85, 5.15, 49.73], [-4.03, 3.64, 49.43], [-3.4, 2.33, 48.46], [-1.9, 5.13, 47.99], [-1.09, 3.96, 47.03], [-3.49, 2.24, 46.71], [-5.01, 2.83, 46.23], [-0.06, 4.73, 45.91], [-2.22, 3.17, 46.02], [-0.32, 6.33, 45.41], [-2.03, 3.32, 44.31], [-6.03, 2.05, 43.71], [-2.3, 4.91, 43.78], [-3.25, 2.39, 43.54], [-4.77, 2.99, 43.04], [-1.25, 5.68, 42.66], [-0.41, 4.55, 41.69], [-4.89, 2.89, 41.31], [-4.05, 1.76, 40.34], [-0.53, 4.45, 39.96], [-2.04, 5.05, 39.46], [-3.0, 2.53, 39.22], [0.73, 5.38, 39.29], [-3.27, 4.12, 38.69], [-4.98, 1.11, 37.59], [-3.09, 4.28, 36.98], [-5.24, 2.71, 37.1], [-0.3, 4.6, 36.81], [-1.81, 5.2, 36.32], [-4.22, 3.48, 35.98], [-3.41, 2.33, 35.01], [-1.9, 5.12, 34.6], [-1.15, 3.92, 33.63], [-3.48, 2.28, 33.29], [-4.97, 2.87, 32.64], [-0.1, 4.61, 32.35], [-2.29, 3.23, 32.61], [-0.31, 6.28, 31.83], [-6.67, 3.39, 50.45], [-4.76, 6.5, 50.48], [-6.92, 5.0, 50.56], [-2.02, 6.83, 50.15], [-3.62, 7.36, 49.73], [-5.8, 5.85, 49.43], [-5.17, 4.53, 48.46], [-3.67, 7.33, 47.99], [-2.86, 6.17, 47.03], [-5.26, 4.45, 46.71], [-6.78, 5.04, 46.23], [-1.83, 6.94, 45.91], [-3.99, 5.37, 46.02], [-2.09, 8.54, 45.41], [-3.8, 5.53, 44.31], [-7.8, 4.26, 43.71], [-4.07, 7.12, 43.78], [-5.02, 4.6, 43.54], [-6.54, 5.2, 43.04], [-3.02, 7.89, 42.66], [-2.17, 6.75, 41.69], [-6.66, 5.1, 41.31], [-5.82, 3.96, 40.34], [-2.3, 6.65, 39.96], [-3.81, 7.25, 39.46], [-4.77, 4.73, 39.22], [-1.03, 7.59, 39.29], [-5.03, 6.33, 38.69], [-6.75, 3.32, 37.59], [-4.83, 6.49, 36.91], [-7.0, 4.92, 37.1], [-2.06, 6.81, 36.79], [-3.54, 7.44, 36.26], [-6.0, 5.68, 35.95], [-5.21, 4.49, 35.0], [-3.41, 7.52, 34.4], [-2.9, 6.01, 33.52], [-5.29, 4.47, 33.28], [-6.82, 5.03, 32.73], [-1.83, 6.86, 32.42], [-4.09, 5.37, 32.63], [-2.25, 8.37, 33.07], [0.99, 5.6, 50.45], [-6.52, 8.71, 50.48], [0.74, 7.21, 50.56], [-6.14, 0.21, 50.15], [-7.75, 0.74, 49.73], [1.86, 8.06, 49.43], [-6.94, 6.74, 48.46], [-7.79, 0.71, 47.99], [-4.63, 8.38, 47.03], [-7.03, 6.65, 46.71], [0.88, 7.25, 46.23], [-5.95, 0.32, 45.91], [-5.76, 7.58, 46.02], [-6.21, 1.92, 45.41], [-5.57, 7.73, 44.31], [-0.14, 6.47, 43.71], [-8.19, 0.5, 43.78], [-6.79, 6.81, 43.54], [1.12, 7.41, 43.04], [-7.14, 1.27, 42.66], [-6.3, 0.13, 41.69], [1.0, 7.31, 41.31], [-7.59, 6.17, 40.34], [-6.42, 0.03, 39.96], [-7.94, 0.63, 39.46], [-6.54, 6.94, 39.22], [-5.16, 0.97, 39.29], [-6.8, 8.54, 38.69], [0.91, 5.53, 37.59], [-6.62, 8.66, 36.99], [0.65, 7.12, 37.07], [-6.18, 0.2, 36.77], [-7.72, 0.77, 36.31], [1.69, 7.88, 35.95], [-6.96, 6.7, 34.97], [-7.9, 0.58, 34.61], [-4.8, 8.33, 33.49], [-7.03, 6.66, 33.22], [0.86, 7.24, 32.67], [-5.98, 0.29, 32.41], [-5.86, 7.58, 32.52], [-6.26, 1.92, 32.04], [-0.78, 7.81, 50.45], [-1.22, 2.09, 50.48], [-3.39, 0.59, 50.56], [-7.91, 2.42, 50.15], [-0.09, 2.95, 49.73], [-2.26, 1.44, 49.43], [-1.64, 0.12, 48.46], [-0.13, 2.92, 47.99], [-8.75, 1.76, 47.03], [-1.72, 0.03, 46.71], [-3.24, 0.63, 46.23], [-7.72, 2.52, 45.91], [-0.46, 0.96, 46.02], [-7.98, 4.12, 45.41], [-0.27, 1.11, 44.31], [-1.91, 8.67, 43.71], [-0.53, 2.71, 43.78], [-1.49, 0.19, 43.54], [-3.0, 0.79, 43.04], [0.52, 3.48, 42.66], [-8.06, 2.34, 41.69], [-3.13, 0.69, 41.31], [0.07, 8.38, 40.34], [-8.19, 2.24, 39.96], [-0.28, 2.84, 39.46], [-1.23, 0.32, 39.22], [-6.92, 3.18, 39.29], [-1.5, 1.92, 38.69], [-0.86, 7.73, 37.59], [-1.32, 2.05, 36.99], [-3.48, 0.5, 37.05], [-7.95, 2.39, 36.78], [-0.06, 2.99, 36.33], [-2.43, 1.27, 35.95], [-1.6, 0.11, 34.98], [-0.23, 2.87, 34.62], [-8.86, 1.66, 33.67], [-1.69, 0.04, 33.24], [-3.31, 0.59, 32.94], [-7.67, 2.51, 32.81], [-0.51, 1.02, 32.53], [-7.96, 4.0, 32.06]], "relaxed_positions_A": [[-4.71, 2.51, 7.04], [-2.36, 3.94, 7.39], [-4.71, 6.35, 7.75], [-2.36, 8.71, 7.91], [-2.36, 1.26, 8.8], [-2.35, 4.35, 10.25], [-4.71, 5.8, 11.04], [-2.36, 8.23, 11.3], [-2.36, 1.8, 11.59], [-4.71, 3.22, 12.39], [-4.71, 6.26, 13.87], [-2.36, 7.68, 14.66], [-2.36, 1.27, 14.94], [-4.71, 3.69, 15.21], [-2.36, 5.11, 16.0], [-2.36, 8.15, 17.49], [-2.36, 0.75, 18.28], [-4.71, 3.16, 18.56], [-2.36, 5.58, 18.83], [-4.71, 7.0, 19.62], [-2.36, 1.21, 21.11], [-4.71, 2.63, 21.9], [-2.36, 5.05, 22.18], [-4.71, 7.46, 22.45], [-4.71, 0.06, 23.24], [-4.71, 3.1, 24.73], [-2.36, 4.52, 25.52], [-4.71, 6.92, 25.83], [-4.77, 0.5, 26.07], [-2.34, 1.88, 26.68], [-2.38, 4.8, 28.31], [-4.62, 6.29, 29.14], [-2.47, 8.61, 29.4], [-2.73, 2.18, 29.35], [-3.64, 4.22, 31.08], [-0.0, 2.51, 7.04], [-7.07, 3.94, 7.39], [0.0, 6.35, 7.75], [-7.07, 8.71, 7.91], [-7.07, 1.26, 8.8], [-7.07, 4.35, 10.25], [-0.0, 5.8, 11.04], [-7.07, 8.23, 11.3], [-7.07, 1.8, 11.59], [0.0, 3.22, 12.39], [0.0, 6.26, 13.87], [-7.07, 7.68, 14.66], [-7.07, 1.27, 14.94], [0.0, 3.69, 15.21], [-7.07, 5.11, 16.0], [-7.07, 8.15, 17.49], [-7.07, 0.75, 18.28], [0.0, 3.16, 18.56], [-7.07, 5.58, 18.83], [0.0, 7.0, 19.62], [-7.07, 1.21, 21.11], [0.0, 2.63, 21.9], [-7.07, 5.05, 22.18], [0.0, 7.46, 22.45], [0.0, 0.06, 23.24], [0.0, 3.1, 24.73], [-7.07, 4.52, 25.52], [-0.01, 6.94, 25.8], [0.01, 0.48, 26.1], [-7.12, 1.94, 26.74], [-6.93, 5.05, 28.35], [-0.03, 6.31, 29.31], [-6.89, 8.36, 30.41], [-7.48, 2.63, 29.86], [-0.93, 2.58, 31.23], [-4.91, 1.19, 50.49], [-2.99, 4.29, 50.52], [-5.16, 2.8, 50.61], [-0.25, 4.63, 50.19], [-1.86, 5.15, 49.77], [-4.03, 3.64, 49.47], [-3.41, 2.33, 48.5], [-1.91, 5.13, 48.03], [-1.09, 3.96, 47.07], [-3.49, 2.24, 46.75], [-5.01, 2.83, 46.27], [-0.06, 4.73, 45.95], [-2.23, 3.17, 46.07], [-0.32, 6.33, 45.46], [-2.04, 3.32, 44.35], [-6.04, 2.05, 43.75], [-2.3, 4.91, 43.82], [-3.26, 2.39, 43.58], [-4.77, 2.99, 43.08], [-1.25, 5.68, 42.7], [-0.41, 4.55, 41.73], [-4.9, 2.89, 41.35], [-4.05, 1.76, 40.38], [-0.53, 4.45, 40.0], [-2.05, 5.05, 39.51], [-3.0, 2.53, 39.26], [0.73, 5.38, 39.33], [-3.27, 4.12, 38.74], [-4.98, 1.11, 37.63], [-3.09, 4.27, 37.03], [-5.24, 2.71, 37.13], [-0.31, 4.59, 36.87], [-1.81, 5.2, 36.36], [-4.22, 3.48, 36.0], [-3.41, 2.33, 35.03], [-1.9, 5.12, 34.64], [-1.13, 3.94, 33.66], [-3.46, 2.29, 33.3], [-4.95, 2.88, 32.65], [-0.08, 4.63, 32.41], [-2.26, 3.24, 32.63], [-0.3, 6.29, 31.86], [-6.68, 3.39, 50.49], [-4.76, 6.5, 50.52], [-6.93, 5.0, 50.61], [-2.02, 6.83, 50.19], [-3.62, 7.36, 49.77], [-5.8, 5.85, 49.47], [-5.17, 4.53, 48.5], [-3.67, 7.33, 48.03], [-2.86, 6.17, 47.07], [-5.26, 4.45, 46.75], [-6.78, 5.04, 46.27], [-1.83, 6.94, 45.95], [-4.0, 5.37, 46.07], [-2.09, 8.54, 45.46], [-3.8, 5.53, 44.35], [-7.8, 4.26, 43.75], [-4.07, 7.12, 43.82], [-5.02, 4.6, 43.58], [-6.54, 5.2, 43.08], [-3.02, 7.89, 42.7], [-2.18, 6.75, 41.73], [-6.66, 5.1, 41.35], [-5.82, 3.96, 40.38], [-2.3, 6.65, 40.0], [-3.81, 7.25, 39.51], [-4.77, 4.73, 39.26], [-1.04, 7.59, 39.33], [-5.04, 6.33, 38.74], [-6.75, 3.32, 37.63], [-4.84, 6.49, 36.96], [-7.01, 4.92, 37.14], [-2.07, 6.81, 36.84], [-3.55, 7.44, 36.3], [-6.0, 5.67, 35.98], [-5.2, 4.5, 35.04], [-3.43, 7.51, 34.46], [-2.89, 6.03, 33.57], [-5.28, 4.47, 33.3], [-6.8, 5.04, 32.76], [-1.81, 6.87, 32.48], [-4.07, 5.38, 32.67], [-2.22, 8.4, 33.05], [0.98, 5.6, 50.49], [-6.53, 8.71, 50.52], [0.73, 7.21, 50.61], [-6.15, 0.21, 50.19], [-7.75, 0.74, 49.77], [1.86, 8.06, 49.47], [-6.94, 6.74, 48.5], [-7.8, 0.71, 48.03], [-4.63, 8.38, 47.07], [-7.03, 6.65, 46.75], [0.88, 7.25, 46.27], [-5.95, 0.32, 45.95], [-5.76, 7.58, 46.07], [-6.21, 1.92, 45.46], [-5.57, 7.73, 44.35], [-0.14, 6.47, 43.75], [-8.19, 0.5, 43.82], [-6.79, 6.81, 43.58], [1.12, 7.41, 43.08], [-7.14, 1.27, 42.7], [-6.3, 0.13, 41.73], [1.0, 7.31, 41.35], [-7.59, 6.17, 40.38], [-6.42, 0.03, 40.0], [-7.94, 0.63, 39.51], [-6.54, 6.94, 39.26], [-5.16, 0.97, 39.33], [-6.8, 8.54, 38.74], [0.91, 5.53, 37.63], [-6.63, 8.66, 37.04], [0.65, 7.12, 37.11], [-6.19, 0.19, 36.83], [-7.72, 0.77, 36.36], [1.69, 7.88, 35.98], [-6.96, 6.7, 35.0], [-7.9, 0.58, 34.66], [-4.78, 8.34, 33.54], [-7.02, 6.67, 33.25], [0.88, 7.26, 32.68], [-5.97, 0.32, 32.49], [-5.85, 7.6, 32.57], [-6.26, 1.94, 32.06], [-0.78, 7.81, 50.49], [-1.22, 2.09, 50.52], [-3.39, 0.59, 50.61], [-7.91, 2.42, 50.19], [-0.09, 2.95, 49.77], [-2.26, 1.44, 49.47], [-1.64, 0.12, 48.5], [-0.14, 2.92, 48.03], [-8.75, 1.76, 47.07], [-1.73, 0.03, 46.75], [-3.25, 0.63, 46.27], [-7.72, 2.52, 45.95], [-0.46, 0.96, 46.07], [-7.98, 4.12, 45.46], [-0.27, 1.11, 44.35], [-1.91, 8.67, 43.75], [-0.53, 2.71, 43.82], [-1.49, 0.19, 43.58], [-3.0, 0.79, 43.08], [0.52, 3.48, 42.7], [-8.07, 2.34, 41.73], [-3.13, 0.69, 41.35], [0.07, 8.38, 40.38], [-8.19, 2.24, 40.0], [-0.28, 2.84, 39.51], [-1.24, 0.32, 39.26], [-6.93, 3.18, 39.33], [-1.5, 1.92, 38.74], [-0.86, 7.73, 37.63], [-1.33, 2.05, 37.03], [-3.48, 0.5, 37.1], [-7.96, 2.39, 36.84], [-0.06, 2.99, 36.37], [-2.43, 1.27, 35.98], [-1.6, 0.11, 35.01], [-0.23, 2.88, 34.67], [-8.84, 1.68, 33.72], [-1.66, 0.06, 33.26], [-3.28, 0.61, 32.95], [-7.63, 2.53, 32.9], [-0.49, 1.05, 32.57], [-7.94, 4.0, 32.1]], "largest_force_eV_per_A": 0.072}, "notes_on_the_results": {"warnings": ["Alone, the slab of Si₃N₄ has states deep in its gap, as a face that isn't fully reconstructed does. Its bare levels, the dipole and the work may therefore be far from a real surface's, and so may the line-up where the crystals hardly bond.", "The joined cell has rearranged, moving an atom of Mg in SrMg₂Sb₂ by 1.7 Å, and another search could end elsewhere."]}, "run_times": ["structure search with the learned potential PET-MAD and D3 (238 atoms): 837 s on 16 vCPUs (Intel Xeon).", "r²SCAN+rVV10 potentials and edges of a bulk crystal in our DFT code, 2 runs (5 to 14 atoms): 6 to 7 s each on 16 vCPUs (AMD EPYC).", "HSE06 band edges of a bulk crystal in our DFT code, 2 runs (5 to 14 atoms): 12 s each on 16 vCPUs (AMD EPYC).", "r²SCAN+rVV10 relaxation of a slab in our DFT code, 3 runs (70 to 238 atoms): 34 to 569 s each on 16 vCPUs (AMD EPYC).", "r²SCAN+rVV10 single point of a slab in our DFT code, 3 runs (70 to 238 atoms): 53 to 302 s each on 16 vCPUs (AMD EPYC)."]}